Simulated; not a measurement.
{"material": "amorphous Al₃₈Mg₃₂La₂₁Si₉ oxide", "family": "silicate, aluminate and oxynitride glasses", "design": {"Al": 38, "Mg": 32, "Sr": 0, "La": 21, "Y": 0, "Sc": 0, "Ta": 0, "Ti": 0, "nitrogen": 0}, "nominal_atomic_percent": {"Al": 15.93, "Mg": 13.42, "La": 8.8, "Si": 3.77, "O": 58.07}, "method": "One small cell of this glass, which a learned potential quenched from the melt. r²SCAN in the DFT code relaxed the atoms without spin, in a cell whose volume the potential had set, and HSE06 was run on the result. A gap lies between a cell's highest filled and lowest empty levels at Γ, so tail and defect states count. The formation energy is from the elements' crystals and O₂ and N₂ molecules, with no correction. The quench is many orders of magnitude faster than any real melt's, and the glass has no hydrogen or pores, so a deposited film may be denser or lighter. This composition may crystallise or unmix when it is really melted.", "check_against_measurements": "None of these values has been checked against measurements.", "atoms_in_the_cell": {"Al": 13, "La": 7, "Mg": 10, "O": 46, "Si": 3}, "shows_crystalline_order": false, "formation_energy_ev_per_atom": -3.163, "r2scan_gap_ev": 4.023, "hse06_gap_ev": 4.983, "relaxation": {"converged": true, "steps": 7, "energy_change_ev": -0.085, "largest_force_left_ev_per_angstrom": 0.045}, "structure_from_the_learned_potential": {"cubic_cell_side_angstrom": 10.114, "positions_angstrom": {"Al": [[4.939, 6.579, 9.486], [3.325, 6.621, 6.88], [7.598, 6.111, 5.807], [0.666, 9.67, 9.489], [5.38, 4.464, 7.157], [8.809, 2.576, 3.701], [5.966, 1.294, 8.078], [6.686, 10.082, 2.98], [8.699, 7.282, 8.714], [1.003, 8.496, 2.199], [6.441, 9.336, 9.818], [0.011, 5.607, 3.271], [4.615, 3.806, 0.785]], "La": [[2.586, 2.342, 8.266], [1.059, 2.782, 1.663], [3.188, 5.999, 3.08], [0.862, 0.632, 5.341], [7.447, 6.636, 1.992], [1.494, 6.008, 9.842], [3.604, 0.013, 1.085]], "Mg": [[9.221, 8.284, 4.044], [3.559, 9.318, 7.911], [4.609, 0.612, 5.403], [7.611, 9.215, 6.697], [6.691, 2.544, 5.445], [9.419, 3.619, 6.794], [0.25, 7.046, 6.147], [7.429, 4.592, 9.345], [7.078, 2.054, 1.236], [1.983, 4.531, 5.769]], "O": [[9.932, 0.885, 8.628], [2.559, 7.833, 1.659], [4.888, 2.394, 4.739], [7.561, 8.625, 8.607], [9.16, 4.13, 2.938], [2.331, 10.113, 9.14], [6.39, 0.704, 6.477], [1.123, 3.033, 6.611], [8.435, 6.117, 9.996], [0.133, 1.648, 3.444], [9.003, 2.196, 0.687], [9.395, 8.895, 5.937], [8.478, 3.223, 8.396], [3.832, 4.972, 6.553], [3.225, 1.439, 2.929], [6.594, 7.634, 5.785], [1.339, 5.106, 1.99], [7.738, 8.744, 2.945], [7.315, 1.639, 3.217], [6.687, 4.602, 5.976], [0.164, 8.037, 9.053], [8.607, 2.592, 5.422], [0.979, 8.993, 3.857], [5.391, 9.427, 4.122], [5.466, 6.818, 3.488], [9.891, 7.176, 2.305], [5.802, 7.762, 0.356], [3.969, 5.433, 0.342], [3.834, 7.412, 8.371], [3.674, 2.384, 0.316], [4.488, 3.875, 2.548], [5.911, 5.53, 8.454], [6.343, 3.716, 0.58], [1.308, 3.778, 9.55], [1.658, 6.257, 7.221], [2.591, 3.694, 4.136], [1.132, 5.932, 4.622], [5.085, 10.087, 8.884], [5.194, 2.82, 7.765], [3.949, 7.615, 5.517], [6.12, 0.179, 1.298], [8.63, 6.339, 4.395], [8.746, 6.289, 7.177], [3.031, 0.438, 6.473], [0.797, 9.86, 1.113], [7.305, 1.108, 9.245]], "Si": [[3.818, 2.805, 3.608], [5.365, 7.862, 4.712], [8.793, 1.867, 9.238]]}}, "structure_relaxed_by_dft": {"cubic_cell_side_angstrom": 10.114, "positions_angstrom": {"Al": [[4.935, 6.579, 9.492], [3.334, 6.623, 6.89], [7.599, 6.127, 5.819], [0.655, 9.682, 9.495], [5.397, 4.481, 7.171], [8.818, 2.578, 3.685], [5.964, 1.298, 8.08], [6.692, 10.067, 2.966], [8.693, 7.29, 8.727], [0.992, 8.486, 2.179], [6.414, 9.332, 9.823], [0.016, 5.595, 3.255], [4.611, 3.789, 0.783]], "La": [[2.605, 2.369, 8.241], [1.087, 2.776, 1.635], [3.189, 5.973, 3.063], [0.884, 0.645, 5.306], [7.448, 6.595, 2.016], [1.451, 6.01, 9.86], [3.565, 0.003, 1.086]], "Mg": [[9.221, 8.306, 4.033], [3.546, 9.321, 7.903], [4.624, 0.61, 5.385], [7.623, 9.224, 6.705], [6.7, 2.564, 5.445], [9.441, 3.556, 6.815], [0.233, 7.049, 6.117], [7.452, 4.583, 9.355], [7.072, 2.047, 1.24], [1.977, 4.548, 5.762]], "O": [[9.915, 0.895, 8.649], [2.536, 7.805, 1.626], [4.903, 2.4, 4.752], [7.547, 8.626, 8.621], [9.107, 4.152, 2.925], [2.32, 0.016, 9.135], [6.406, 0.714, 6.48], [1.139, 3.028, 6.597], [8.463, 6.113, 10.006], [0.151, 1.676, 3.426], [8.981, 2.199, 0.703], [9.389, 8.917, 5.917], [8.469, 3.201, 8.398], [3.828, 4.967, 6.597], [3.25, 1.407, 2.967], [6.603, 7.652, 5.797], [1.323, 5.077, 1.971], [7.749, 8.737, 2.898], [7.319, 1.625, 3.221], [6.692, 4.612, 5.979], [0.151, 8.055, 9.055], [8.62, 2.589, 5.41], [0.983, 8.986, 3.836], [5.413, 9.421, 4.13], [5.473, 6.811, 3.511], [9.877, 7.159, 2.287], [5.792, 7.758, 0.374], [3.976, 5.42, 0.347], [3.829, 7.419, 8.382], [3.641, 2.379, 0.327], [4.466, 3.847, 2.543], [5.934, 5.539, 8.471], [6.347, 3.721, 0.592], [1.303, 3.804, 9.525], [1.659, 6.294, 7.179], [2.586, 3.671, 4.151], [1.148, 5.935, 4.585], [5.063, 10.097, 8.881], [5.215, 2.831, 7.768], [3.96, 7.626, 5.535], [6.103, 0.185, 1.3], [8.649, 6.356, 4.419], [8.746, 6.306, 7.187], [3.06, 0.429, 6.462], [0.816, 9.874, 1.115], [7.284, 1.105, 9.264]], "Si": [[3.82, 2.793, 3.624], [5.374, 7.858, 4.727], [8.774, 1.861, 9.261]]}}, "run_times": ["a learned potential's quench at 7 K/ps in LAMMPS, 4 melts to a run, 4 runs (398 to 403 atoms): 3,916 to 4,003 s each on 4 vCPUs (AMD EPYC).", "a learned potential's quench of 6 small cells in LAMMPS (81 atoms): 186 s on 4 vCPUs (AMD EPYC).", "r²SCAN relaxation, 6 runs (79 to 81 atoms): 38 to 96 s each on 16 vCPUs (AMD EPYC).", "r²SCAN single point, 6 runs (79 to 81 atoms): 9 to 10 s each on 16 vCPUs (AMD EPYC).", "HSE06 single point, 6 runs (79 to 81 atoms): 20 to 23 s each on 16 vCPUs (AMD EPYC)."]}